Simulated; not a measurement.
{"reaction": "SiF2I2 + HI → SiFI3 + HF", "what": "Protolysis in the gas: the I of HI takes the place of F on Si, and that leaves with its H.", "about": "One reaction of two uncharged molecules in the gas. The first is a precursor for atomic layer or chemical vapour deposition, a fragment of one or the product of its earlier exchanges, and the other a co-reactant, etchant, by-product or radical that it may meet. Such reactions run where doses overlap, and are only analogues of those on a surface. The reaction was listed by rule, so the same pair may react faster in another way, and its molecules may never have been made. Each is taken as a monomer, though some, such as BH3 and many of Al's, dimerise. Formulas show which atoms are joined, and no multiple bonds.", "method": {"program": "PySCF 2.15.1, in Gaussian basis sets with density fitting. Elements beyond Kr have scalar-relativistic core potentials, and lighter ones no relativity.", "search": "The learned potential OrbMol-v2 searched each molecule's shapes, conformers and spins. It sought the path from random guesses with the bonds half made, and by drawing the free molecules together, and followed each saddle down on both sides. Isomers of one complex are taken to interconvert freely.", "structures": "The lowest few forms of each molecule and the lowest path's saddles were relaxed in ωB97X-D3(BJ), in def2-TZVP with def2-SVP on C and H. So were that path's intermediates, and the reactants' complex and the deepest one where the potential binds them by over 34 kJ/mol, in one whole spin. That functional also gave the harmonic vibrations (by finite differences), the dipoles, the Mayer bond orders and the Hirshfeld charges, whose free atoms are spherical, spin-restricted Hartree–Fock ones.", "energies": "Single points on those structures in def2-TZVPD, with no counterpoise correction. ωB97M-V is the main method, and each molecule has the spin that is lowest in it. Open shells are unrestricted, and so is a singlet saddle, pair's complex or molecule with a partly filled d shell, where ωB97X-D3(BJ) finds that lower. Those states were tested for stability only in that functional, from which the others start. The d⁰ molecules of Cr, Ru and Os were tested too, unless a doubt says otherwise, but are taken as open shells only where all four functionals prefer that by 8 kJ/mol or more, since exact exchange favours it. Other singlet molecules are restricted and untested. r²SCAN has no exact exchange, and usually puts barriers too low. Spin–orbit coupling is left out, but for the levels of free O, OH and halogen atoms, which are from separate first-order PBE0 runs in our DFT code.", "CCSD(T)": "On restricted Hartree–Fock orbitals with a frozen core, in def2-TZVPP, plus MP2's change on going to def2-QZVPP. It isn't extrapolated to a complete basis. Transition metals' outer s and p shells, and the d shells of Ga to Br and In to I, are correlated in these valence bases with no counterpoise correction, which overbinds their saddles and complexes (by up to 26 kJ/mol, or 39%, in a few tests in MP2).", "thermal_terms": "Ideal gases at 1 bar, of rigid rotors with unscaled harmonic vibrations, each in one conformer. The entropy of modes under about 100 cm⁻¹ is damped by Grimme's formula. All the methods share these terms.", "rates": "Transition-state theory from the free reactants over each saddle, with Eckart's tunnelling. That is in series with their meeting, as hard spheres 5 Å across, and with the products' parting, by detailed balance with such a meeting (or for a single product, with its falling apart at kT/h). They're forward rates, in the limit of high pressure, with any complex in a steady state. An error of 10 kJ/mol changes one eightfold at 300 °C. The shared entropies' error can be tenfold too, and isn't in the spread."}, "known_errors": ["Against measurements on small molecules, ωB97M-V missed three of our five marks. Its reaction enthalpies are off by 7 kJ/mol on average (8%) in 27 cases with no transition metal, which passed, and by 20 (24%) in 14 with one, which missed. Its 16 rates of abstraction are off threefold on average, which passed. Its 12 other rates are off twentyfold, and their changes between like cases by 106%, which missed. The worst are its only two of transition metals: Ti(NMe2)4 with NH3 is ten million times too slow, for no known reason, and Fe(CO)4 with H2, which changes spin, 20,000 times too fast. Its 20 activation energies are off by 7 kJ/mol (42%), which missed. In that order CCSD(T), which lacks that Ti case, is off by 6%, 16%, elevenfold, eightfold and 21%. Four more cases have no calculated rate. Nearly all the rates are of silanes and germanes, and none is of Mo, W, Ru, Rh or Ir, nor of an exchange between centres, a silylation, an addition to an oxo or a transfer of O.", "In 47 random cases with a rate, most of them small, a separate search from other random starts gave one over ten times higher in 1 (2%), by 300,000 times, and over ten times lower in 2.", "DFT refines only the potential's lowest saddle for a stage, unless that fails. "], "molecules": {"SiF2I2": {"spin": "singlet", "reacting_bonds": ["Si–F 1.58 Å, order 1.19"], "charges_e": ["Si +0.39"], "dipole_D": 1.18, "symmetry_number": 2}, "HI": {"spin": "singlet", "reacting_bonds": ["H–I 1.61 Å, order 0.99"], "dipole_D": 0.51, "symmetry_number": 1}, "SiFI3": {"spin": "singlet", "reacting_bonds": ["Si–I 2.39 Å, order 1.23"], "charges_e": ["Si +0.27"], "dipole_D": 0.91, "symmetry_number": 3}, "HF": {"spin": "singlet", "reacting_bonds": ["H–F 0.93 Å, order 0.97"], "dipole_D": 1.9, "symmetry_number": 1}}, "reaction_enthalpy_at_298_K_kJ_mol": {"ωB97M-V": 71.5, "PW6B95-D3(BJ)": 63.9, "PBE0-D3(BJ)": 56.3, "r²SCAN-D4": 72.8, "CCSD(T)": 67.9, "range": "16.5 kJ/mol, 25% of their mean size", "signs": "agree"}, "of_which_zero_point_kJ_mol": 4.9, "reaction_entropy_at_298_K_J_mol_K": -8.5, "ωB97M-V_reaction_free_energy_at_1_bar_kJ_mol": {"100 °C": 75.1, "200 °C": 76.4, "300 °C": 77.7, "400 °C": 79.0}, "paths": [{"whole_spin": "singlet", "tries": 192, "path": "The lowest found. A lower one may exist.", "stages": [{"saddle_between": "the reactants' complex and the products' complex, by descents in DFT", "imaginary_mode_cm-1": "250i", "enthalpy_over_the_free_reactants_at_298_K_kJ_mol": {"ωB97M-V": 171.5, "PW6B95-D3(BJ)": 163.1, "PBE0-D3(BJ)": 154.0, "r²SCAN-D4": 161.0, "CCSD(T)": 178.8, "range": "24.8 kJ/mol, 15% of their mean size", "signs": "agree"}, "of_which_zero_point_kJ_mol": 4.6, "entropy_at_298_K_J_mol_K": -151.7, "parting": ["Si–F 1.87 Å, order 0.61", "H–I 2.00 Å, order 0.38"], "forming": ["Si–I 2.75 Å, order 0.71", "H–F 1.05 Å, order 0.60"], "charge_on_the_first_reactants_atoms_e": -0.02, "structure_Å": "F 0.00 0.00 0.00; Si -0.17 -0.18 1.59; F 1.27 1.01 1.68; I 0.28 -2.53 1.73; I -2.40 0.69 1.80; I 0.36 0.21 4.26; H 1.34 1.04 2.73"}]}], "rates": {"°C": [100, 200, 300, 400], "log10_rate_constant_cm3_per_molecule_and_s": {"ωB97M-V": [-38.4, -33.2, -29.9, -27.5], "PW6B95-D3(BJ)": [-37.2, -32.3, -29.1, -26.8], "PBE0-D3(BJ)": [-36.0, -31.3, -28.3, -26.1], "r²SCAN-D4": [-36.9, -32.1, -28.9, -26.7], "CCSD(T)": [-39.4, -34.0, -30.5, -28.0], "range": [3.4, 2.7, 2.2, 1.9]}, "ωB97M-V_log10_chance_per_collision": [-28.8, -23.7, -20.3, -18.0], "ωB97M-V_limited_at_300_°C_by": "a saddle", "ωB97M-V_tunnelling_factor_at_the_highest_saddle": [1.0, 1.0, 1.0, 1.0]}, "run_times": ["search over shapes, conformers and spins, with the learned potential OrbMol-v2, 4 runs (2 to 5 atoms): 7 to 13 s each on 4 vCPUs (AMD EPYC, Intel Xeon).", "ωB97X-D3(BJ) relaxations and vibrations, and single points in four functionals, in PySCF, 2 runs (5 atoms): 261 to 323 s each on 8 vCPUs (AMD EPYC).", "ωB97X-D3(BJ) relaxations and vibrations, and single points in four functionals, in PySCF, 2 runs (2 atoms): 10 to 11 s each on 4 vCPUs (AMD EPYC).", "search for a reaction's path, with the learned potential OrbMol-v2, 2 runs (7 atoms): 88 to 184 s each on 16 vCPUs (AMD EPYC, Intel Xeon).", "ωB97X-D3(BJ) saddle search and vibrations, and single points in four functionals, in PySCF (7 atoms): 1,910 s on 8 vCPUs (AMD EPYC).", "CCSD(T) in a triple-zeta basis, and MP2 in that and a quadruple-zeta one, in PySCF, 2 runs (5 to 7 atoms): 436 to 1,400 s each on 16 vCPUs (AMD EPYC).", "CCSD(T) in a triple-zeta basis, and MP2 in that and a quadruple-zeta one, in PySCF (5 atoms): 301 s on 8 vCPUs (AMD EPYC).", "CCSD(T) in a triple-zeta basis, and MP2 in that and a quadruple-zeta one, in PySCF, 2 runs (2 atoms): 4 to 5 s each on 4 vCPUs (AMD EPYC)."]}